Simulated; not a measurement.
{"formula": "AlPSe4", "space_group": "P-42c", "property": "a calculation that gave no result", "of": {"calculation": "a search for hops corrected by DFT", "settings": {"ion": "Al", "by": "vacancy", "directions": 1}}, "method": {"name": "a search for hops corrected by DFT, for the crystal as relaxed in r²SCAN+rVV10", "program": "UPET 0.3.1, and the DFT code"}, "notes": ["The remaining notes are on the crystal's structure and ground state.", "The gap in r²SCAN+rVV10 is typically 20 to 30% too narrow, by our tests."], "structure": {"cell": {"a": 6.046, "c": 9.042}, "sites": [["Al", "2a", 0, 0, 0.25], ["P", "2b", 0.5, 0, 0.25], ["Se", "8n", 0.2048, 0.271, 0.6134]], "relaxed_in": "r²SCAN+rVV10", "starting_structure": "a guess, made by putting other elements into another crystal's structure, and relaxing or resizing it with learned potentials"}, "ground_state": {"method": "r²SCAN+rVV10", "program": "dft", "energy_above_hull_meV_per_atom": 0, "magnetic_order": "none"}, "notes_on_the_results": {"notes": ["No barrier is given for Al by vacancies, since DFT didn't settle the vacancy in 10 steps from the learned potential's structure. The search ran in the learned potential PET-MAD, in a supercell of 48 atoms that repeats every 12.1 Å, with the crystal's lattice held. The vacancy is made by removing Al³⁺, against a uniform background charge. A real vacancy may take a lower charge than that. As the potential relaxes it in this supercell, without DFT, the vacancy is on a single site (1 atom of Se has moved 1.8 Å). Energies are counted from the vacancy's lowest form, and the potential's values, in the same supercell, are in brackets. Those values and all of the potential's other figures below come from structures that the potential relaxed and DFT didn't. The hop calculated in r²SCAN+rVV10 is one of 4.52 Å along c, with its saddle at −0.91 eV (1.48). DFT's steps broke off before they had settled the lowest vacancy and the saddle at −0.91 eV, so each of those energies is only the last step's, and is no result. The potential's own energies, on structures that it relaxed and DFT didn't, give 1.48 eV in this supercell. Taken as they stand, DFT's give a path along c at 0.91 eV above the saddle that has sunk lowest. That figure comes from a run that broke down, so it is no result. The potential's own figures are also in doubt, since the top of a hop that may decide the barrier changes from 1.48 to 1.21 eV between supercells of 48 and 288 atoms. Within one search, any second potential only recalculates the energies, with no atom moved, and its figures aren't given here."]}, "run_times": {"this_calculation": ["The learned potential PET-MAD, relaxations and nudged elastic bands for a vacancy's hops, then single points of the smaller cell in PET-OMat (47 atoms, at least 1 path, minima and saddles relaxed again with 287 atoms): 33 min on 16 vCPUs (Intel Xeon).", "The learned potential PET-MAD, finite-difference Hessian to precondition DFT's steps, 2 runs (47 atoms): 32 s each on 4 vCPUs (AMD EPYC).", "r²SCAN+rVV10 single point, 22 runs (47 atoms, 1 k-point, charged cell): 19 to 59 s each on 4 vCPUs, summing to 17 min.", "Together these used 10 vCPU-hours."]}}